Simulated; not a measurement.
{"material": "Fd-3m Si(111) on Pnma YF₃(101)", "family": "junctions of semiconductors and insulators", "design": {"substrate": "YF3", "film": "Si", "fit": 1}, "method": "One abrupt interface between two stoichiometric slabs in vacuum, at 0 K, with the film strained to the substrate. Indices are on the axes of each space group's standard setting. Each crystal was relaxed beforehand in r²SCAN+rVV10 in VASP. The learned potential PET-MAD ranked its faces and endings, and with D3 chose the arrangement, and but for magnetic metals and some other magnets set the film's thinning and inner displacements and each slab's far face, which DFT holds as they are. r²SCAN+rVV10 in our DFT code (PAW, 480 eV, dipole correction) relaxed up to 6 Å on each side of the interface, and the same atoms of each slab alone, for up to three pairs of endings. The values are those of the pair with the highest work of separation less the cost of its two cuts, which is the potential's less what the bare slabs gain in DFT. A bare slab of diamond, Si, Ge or SiC is then run again, as a single point, from parallel and opposed spins on its atoms that lack a fourth neighbour. If that lowers it by over 0.02 J/m², the joined cell is run from the same start. A cell that spin lowers by over 0.005 J/m², and leaves with a force of over 0.3 eV/Å, is relaxed again with it, and each cell's lowest state counts. That is done for the first pair of endings, and for any other that trails it by less than the first's bare slabs gain plus 0.15 J/m², and their ranking then counts each joined cell's gain too. Band edges are those of the unstrained bulk crystals in HSE06, plus any spin–orbit shift, lined up by the atoms' potentials in each slab's middle, and followed to the interface along any field there. The spin–orbit shifts of YF₃ are from r²SCAN in VASP.", "check_against_measurements": {"summary": "The valence offsets were compared with published measurements on 103 pairs, whatever face was measured, and the conduction offsets on 40, many of them derived from measured gaps. They were 0.91 and 0.93 eV off (root mean square). Half of the valence offsets were within 0.38 eV, but 19 missed by over 1 eV, and the worst by 3.9 eV. Sorted afterwards, those with a face that is said to be made neutral by a partly filled plane, or with a warning of a field, did no better than predicting no change, and those with a gap of over 6 eV were about 1.2 eV off. The work and the dipole are unchecked. About a fifth of the library was added after this comparison: most of its magnets, ordered alloys and semimetals, every crystal of over 24 atoms, and those with Pr, Nd or a noble gas.", "properties": {"valence offset": {"bar": "missed, with a mean error in a change of 0.92 eV, against a bar of 0.35 and 1.76 for predicting no change", "least_change_taken_as_resolved": "0.95 eV"}, "conduction offset": {"bar": "missed, with a mean error in a change of 0.70 eV, against a bar of 0.35 and 1.42 for predicting no change", "least_change_taken_as_resolved": "0.95 eV"}}}, "known_limit": "Our DFT code often warns that a k-mesh, which is shifted off Γ, lacks the crystal's symmetry. For 107 bulk crystals with that warning, the HSE06 gaps were within 0.1 eV of VASP's. Its effect on the slabs is untested.", "warnings": ["Nothing tests how far the two crystals would react in time, or whether this interface could be grown. Other faces, endings or oxygen contents can give very different values."], "caution": "Some of these results are doubtful; see the notes after them.", "substrate": {"formula": "YF3", "space_group": "Pnma", "lattice_lengths_A": [6.37, 6.835, 4.34], "face": "(101)", "cells_in_the_ending": 1, "outer_planes_before_relaxing": "F, F at 0.6 Å, F₂ at 1.0 Å, Y at 1.3 Å (the cut goes through a plane of F₂, and leaves it partly filled, with F)", "on_the_relaxed_bare_face": "each element's outermost atom lies at a depth of 0.0 Å for F and 1.3 Å for Y", "hse06_gap_eV": 10.31, "r2scan_rvv10_gap_without_spin_orbit_coupling_eV": 8.72, "spin_orbit_coupling_included": true, "bare_ionisation_energy_eV": 10.91, "bare_electron_affinity_eV": 0.6}, "film": {"formula": "Si", "space_group": "Fd-3m", "lattice_lengths_A": [5.431, 5.431, 5.431], "face": "(111)", "cells_in_the_ending": 1, "outer_planes_before_relaxing": "Si, Si at 0.8 Å", "note": "The lattice lengths are the unstrained crystal's, and the bare levels the strained film's.", "hse06_gap_eV": 1.12, "r2scan_rvv10_gap_without_spin_orbit_coupling_eV": 0.72, "spin_orbit_coupling_included": false, "bare_ionisation_energy_eV": 5.22, "bare_electron_affinity_eV": 4.1}, "fit": "4 cells of Si(111) on 1 of YF₃(101), with [1-21] along [010], in 52.7 Å² and 164 atoms; the film is strained by +2.8% and +0.4% in the plane and −0.6% along its normal", "values": {"valence_offset_eV": 7.15, "conduction_offset_eV": -2.05, "work_of_separation_J_per_m2": 0.69, "shortest_distance_across_A": 1.74, "interface_dipole_eV": 1.45, "alignment": "straddling (type I), with the lower conduction edge in Si and the higher valence edge in Si"}, "standard_errors": {}, "definitions": {"valence_offset_eV": "The film's valence edge less the substrate's.", "conduction_offset_eV": "The film's conduction edge less the substrate's.", "work_of_separation_J_per_m2": "The energy to part the interface into two relaxed slabs, with the film still strained.", "shortest_distance_across_A": "The shortest distance between an atom of the substrate and one of the film.", "interface_dipole_eV": "How far joining raises the film's levels against the substrate's, from where a common vacuum level puts them."}, "search": ["the learned potential PET-MAD, with D3's dispersion, relaxed 32 placings, and has a work of separation of 0.93 J/m² for this one", "YF₃ ends, before relaxing and in one cell of its face, in F, F at 0.6 Å, F₂ at 1.0 Å, Y at 1.3 Å (the cut goes through a plane of F₂, and leaves it partly filled, with F)", "Si ends, before relaxing and in one cell of its face, in Si, Si at 0.8 Å", "the far face of Si, away from the interface, is capped with hydrogen, which the count of atoms includes"], "other_endings": [], "bonding": "shortest distance across 1.74 Å (Si–F, the film's atom first); contacts within 1.17 times their covalent radii and 0.7 Å of both atoms' shortest: Si–F 3.8 per nm² at 1.74–1.75 Å, Si–Y 1.9 per nm² at 2.87 Å", "structure": {"cell_A": [[6.835, 0.0, 0.0], [0.0, 7.708, 0.0], [0.0, 0.0, 61.44]], "symbols": "F F F F Y Y F F F F Y Y F F F F F F F F Y Y F F F F Y Y F F F F F F F F Y Y F F F F Y Y F F F F F F F F Y Y F F F F Y Y F F F F F F F F Y Y F F F F Y Y F F F F F F F F Y Y F F F F Y Y F F F F Si Si Si Si Si Si Si Si Si Si Si Si Si Si Si Si H Si Si Si Si Si Si Si Si Si Si Si Si Si Si Si Si H Si Si Si Si Si Si Si Si Si Si Si Si Si Si Si Si H Si Si Si Si Si Si Si Si Si Si Si Si Si Si Si Si H", "substrate_atoms": 96, "positions_from_the_learned_potential_A": [[1.71, 5.77, 6.94], [1.71, 2.04, 7.48], [3.79, 0.32, 7.7], [6.47, 0.32, 7.7], [1.71, 4.05, 8.27], [1.71, 7.63, 8.37], [3.89, 3.42, 8.49], [6.36, 3.42, 8.49], [3.09, 5.75, 9.05], [0.33, 5.75, 9.05], [5.13, 1.41, 9.05], [5.13, 4.99, 9.67], [2.98, 1.25, 9.89], [0.44, 1.25, 9.89], [5.13, 7.21, 10.28], [1.71, 3.67, 10.46], [5.13, 2.98, 10.83], [1.71, 7.03, 11.16], [3.86, 5.31, 11.5], [6.39, 5.31, 11.5], [1.71, 1.48, 11.76], [1.71, 5.08, 12.28], [3.86, 0.91, 12.31], [6.39, 0.91, 12.31], [2.99, 3.23, 12.68], [0.43, 3.23, 12.68], [5.13, 6.76, 12.75], [5.13, 2.6, 13.2], [2.99, 6.51, 13.52], [0.43, 6.51, 13.52], [5.13, 4.8, 13.91], [1.71, 1.16, 14.06], [5.13, 0.53, 14.52], [1.71, 4.6, 14.68], [3.85, 2.89, 15.07], [6.4, 2.89, 15.07], [1.71, 6.79, 15.39], [1.71, 2.63, 15.84], [3.85, 6.17, 15.91], [6.4, 6.17, 15.91], [2.99, 0.78, 16.26], [0.43, 0.78, 16.26], [5.13, 4.32, 16.33], [5.13, 0.16, 16.78], [2.99, 4.06, 17.11], [0.43, 4.06, 17.11], [5.13, 2.35, 17.5], [1.71, 6.43, 17.65], [5.13, 5.79, 18.11], [1.71, 2.16, 18.26], [3.85, 0.45, 18.66], [6.4, 0.45, 18.66], [1.71, 4.35, 18.98], [1.71, 0.19, 19.43], [3.85, 3.72, 19.5], [6.4, 3.72, 19.5], [2.99, 6.05, 19.85], [0.43, 6.05, 19.85], [5.13, 1.88, 19.92], [5.13, 5.42, 20.37], [2.99, 1.62, 20.69], [0.43, 1.62, 20.69], [5.13, 7.62, 21.09], [1.71, 3.98, 21.24], [5.13, 3.35, 21.7], [1.71, 7.42, 21.85], [3.85, 5.71, 22.24], [6.4, 5.71, 22.24], [1.71, 1.91, 22.57], [1.71, 5.47, 22.97], [3.83, 1.28, 23.1], [6.41, 1.29, 23.1], [2.97, 3.61, 23.49], [0.44, 3.62, 23.43], [5.14, 7.15, 23.46], [5.11, 2.99, 23.89], [3.04, 6.83, 24.38], [0.44, 6.86, 24.36], [5.21, 5.18, 24.68], [1.71, 1.46, 24.89], [5.1, 0.88, 25.26], [1.71, 4.98, 25.54], [3.8, 3.39, 25.9], [6.44, 3.12, 25.73], [1.75, 7.12, 26.25], [1.71, 2.97, 26.58], [3.85, 6.4, 26.98], [6.45, 6.63, 26.91], [3.01, 1.1, 27.09], [0.5, 1.17, 27.23], [5.36, 4.67, 26.94], [5.14, 0.69, 27.52], [2.21, 2.88, 28.86], [0.52, 4.36, 27.75], [5.06, 2.78, 28.0], [5.09, 5.15, 29.07], [3.0, 0.98, 53.01], [4.15, 2.91, 52.28], [4.15, 2.9, 49.93], [5.31, 0.98, 49.17], [5.31, 0.97, 46.82], [3.04, 0.97, 46.06], [3.03, 0.97, 43.7], [4.18, 2.9, 42.94], [4.17, 2.9, 40.59], [5.32, 0.97, 39.82], [5.31, 0.97, 37.47], [3.04, 0.97, 36.71], [3.03, 0.98, 34.37], [4.2, 2.9, 33.62], [4.26, 2.8, 31.26], [5.36, 0.84, 30.44], [3.0, 0.99, 54.5], [3.0, 4.84, 53.01], [4.15, 6.76, 52.28], [4.15, 6.76, 49.93], [5.31, 4.83, 49.17], [5.31, 4.83, 46.82], [3.04, 4.83, 46.06], [3.03, 4.83, 43.7], [4.18, 6.76, 42.94], [4.17, 6.76, 40.59], [5.32, 4.83, 39.82], [5.31, 4.83, 37.47], [3.04, 4.83, 36.71], [3.03, 4.83, 34.36], [4.17, 6.76, 33.66], [4.08, 6.78, 31.34], [5.32, 4.87, 30.74], [3.0, 4.84, 54.5], [6.42, 2.91, 53.01], [0.74, 4.84, 52.28], [0.74, 4.83, 49.93], [1.89, 2.9, 49.17], [1.89, 2.9, 46.82], [6.46, 2.9, 46.06], [6.45, 2.9, 43.7], [0.77, 4.83, 42.94], [0.75, 4.83, 40.59], [1.91, 2.9, 39.82], [1.89, 2.9, 37.47], [6.46, 2.9, 36.71], [6.48, 2.9, 34.34], [0.79, 4.83, 33.55], [0.85, 4.92, 31.15], [1.97, 2.88, 30.56], [6.42, 2.91, 54.5], [6.42, 6.76, 53.01], [0.74, 0.98, 52.28], [0.74, 0.98, 49.93], [1.89, 6.76, 49.17], [1.89, 6.76, 46.82], [6.46, 6.76, 46.06], [6.45, 6.76, 43.7], [0.77, 0.97, 42.94], [0.75, 0.97, 40.59], [1.91, 6.76, 39.82], [1.89, 6.76, 37.47], [6.46, 6.76, 36.71], [6.47, 6.76, 34.34], [0.8, 0.97, 33.54], [0.8, 0.88, 31.16], [1.98, 6.78, 30.12], [6.42, 6.77, 54.5]], "relaxed_positions_A": [[1.71, 5.77, 6.94], [1.71, 2.04, 7.48], [3.79, 0.32, 7.7], [6.47, 0.32, 7.7], [1.71, 4.05, 8.27], [1.71, 7.63, 8.37], [3.89, 3.42, 8.49], [6.36, 3.42, 8.49], [3.09, 5.75, 9.05], [0.33, 5.75, 9.05], [5.13, 1.41, 9.05], [5.13, 4.99, 9.67], [2.98, 1.25, 9.89], [0.44, 1.25, 9.89], [5.13, 7.21, 10.28], [1.71, 3.67, 10.46], [5.13, 2.98, 10.83], [1.71, 7.03, 11.16], [3.86, 5.31, 11.5], [6.39, 5.31, 11.5], [1.71, 1.48, 11.76], [1.71, 5.08, 12.28], [3.86, 0.91, 12.31], [6.39, 0.91, 12.31], [2.99, 3.23, 12.68], [0.43, 3.23, 12.68], [5.13, 6.76, 12.75], [5.13, 2.6, 13.2], [2.99, 6.51, 13.52], [0.43, 6.51, 13.52], [5.13, 4.8, 13.91], [1.71, 1.16, 14.06], [5.13, 0.53, 14.52], [1.71, 4.6, 14.68], [3.85, 2.89, 15.07], [6.4, 2.89, 15.07], [1.71, 6.79, 15.39], [1.71, 2.63, 15.84], [3.85, 6.17, 15.91], [6.4, 6.17, 15.91], [2.99, 0.78, 16.26], [0.43, 0.78, 16.26], [5.13, 4.32, 16.33], [5.13, 0.16, 16.78], [2.99, 4.06, 17.11], [0.43, 4.06, 17.11], [5.13, 2.35, 17.5], [1.71, 6.43, 17.65], [5.13, 5.79, 18.11], [1.71, 2.16, 18.26], [3.85, 0.45, 18.66], [6.4, 0.45, 18.66], [1.71, 4.35, 18.98], [1.71, 0.19, 19.43], [3.85, 3.72, 19.5], [6.4, 3.72, 19.5], [2.99, 6.05, 19.85], [0.43, 6.05, 19.85], [5.13, 1.88, 19.92], [5.13, 5.42, 20.37], [2.99, 1.62, 20.69], [0.43, 1.62, 20.69], [5.13, 7.62, 21.09], [1.71, 3.98, 21.24], [5.13, 3.35, 21.7], [1.71, 7.42, 21.85], [3.85, 5.71, 22.24], [6.4, 5.71, 22.24], [1.71, 1.91, 22.57], [1.71, 5.46, 23.05], [3.84, 1.25, 23.06], [6.41, 1.26, 23.07], [2.99, 3.59, 23.43], [0.43, 3.6, 23.39], [5.14, 7.13, 23.5], [5.11, 2.93, 23.91], [3.03, 6.83, 24.39], [0.44, 6.85, 24.37], [5.2, 5.14, 24.64], [1.72, 1.5, 24.82], [5.11, 0.89, 25.23], [1.71, 4.94, 25.43], [3.79, 3.37, 25.85], [6.46, 3.11, 25.69], [1.74, 7.05, 26.33], [1.71, 2.92, 26.58], [3.84, 6.34, 26.91], [6.41, 6.6, 26.84], [3.02, 1.05, 27.0], [0.49, 1.12, 27.16], [5.36, 4.63, 26.93], [5.12, 0.62, 27.57], [2.21, 2.84, 28.81], [0.57, 4.4, 27.66], [5.09, 2.72, 27.91], [5.14, 5.16, 29.01], [3.01, 0.97, 52.97], [4.17, 2.9, 52.24], [4.17, 2.89, 49.89], [5.32, 0.97, 49.13], [5.32, 0.96, 46.78], [3.06, 0.96, 46.02], [3.04, 0.96, 43.67], [4.2, 2.89, 42.91], [4.18, 2.89, 40.55], [5.34, 0.96, 39.79], [5.32, 0.96, 37.43], [3.06, 0.96, 36.67], [3.06, 0.97, 34.34], [4.23, 2.89, 33.57], [4.27, 2.8, 31.21], [5.39, 0.84, 30.42], [3.01, 0.98, 54.47], [3.01, 4.83, 52.97], [4.17, 6.75, 52.24], [4.17, 6.75, 49.89], [5.32, 4.82, 49.13], [5.32, 4.82, 46.78], [3.06, 4.82, 46.02], [3.04, 4.82, 43.67], [4.2, 6.75, 42.91], [4.18, 6.74, 40.55], [5.34, 4.82, 39.79], [5.32, 4.82, 37.43], [3.06, 4.82, 36.67], [3.06, 4.81, 34.33], [4.19, 6.75, 33.61], [4.1, 6.78, 31.29], [5.33, 4.87, 30.72], [3.01, 4.83, 54.47], [6.43, 2.9, 52.97], [0.75, 4.83, 52.24], [0.75, 4.82, 49.89], [1.9, 2.89, 49.13], [1.91, 2.89, 46.78], [6.47, 2.89, 46.02], [6.46, 2.89, 43.67], [0.78, 4.82, 42.91], [0.77, 4.82, 40.55], [1.92, 2.89, 39.79], [1.91, 2.89, 37.43], [6.47, 2.89, 36.67], [6.5, 2.89, 34.3], [0.81, 4.82, 33.5], [0.87, 4.91, 31.1], [1.97, 2.86, 30.54], [6.43, 2.9, 54.47], [6.43, 6.75, 52.97], [0.75, 0.97, 52.24], [0.75, 0.97, 49.89], [1.9, 6.75, 49.13], [1.91, 6.74, 46.78], [6.47, 6.75, 46.02], [6.46, 6.74, 43.67], [0.78, 0.96, 42.91], [0.77, 0.96, 40.55], [1.92, 6.75, 39.79], [1.91, 6.74, 37.43], [6.47, 6.75, 36.67], [6.49, 6.75, 34.3], [0.82, 0.96, 33.51], [0.83, 0.85, 31.13], [1.99, 6.76, 30.05], [6.43, 6.76, 54.47]], "largest_force_eV_per_A": 0.028}, "spins_of_the_dangling_bonds": ["from a start with opposed spins, and in our DFT code's spheres, the 4 atoms with dangling bonds on Si's joining face keep 0.23 µB, of both signs, when it's bare, and next to none in the joined cell", "spin on the dangling bonds of its joining face lowers Si's bare slab by 0.19 J/m²", "starting the dangling bonds with spin lowers the joined cell by next to nothing"], "notes_on_the_results": {"warnings": ["Alone, the slab of Si isn't fully reconstructed, and only its spins keep states out of the depths of its gap. Its bare levels, the dipole and the work may therefore be far from a real surface's, and so may the line-up where the crystals hardly bond.", "YF₃'s bare levels, and so the dipole, are those of its partly filled plane, and may be far from a real surface's. So may the line-up, where the crystals hardly bond.", "The joined cell has rearranged, moving an atom of F in YF₃ by 2.0 Å, and another search could end elsewhere.", "The crystals have begun to react or mix, and the values include that. These atoms have lost at least half of their shortest bonds to their own crystal, and are bonded to the other: 2 F of YF₃ (from Y to Si).", "The dangling bonds' spins were started only in the collinear ways that the method names, on structures that were found without them. r²SCAN often favours magnetism too much, and the real face may have none."]}, "run_times": ["structure search with the learned potential PET-MAD and D3 (164 atoms): 332 s on 16 vCPUs (Intel Xeon).", "r²SCAN+rVV10 potentials and edges of a bulk crystal in our DFT code, 2 runs (2 to 16 atoms): 5 s each on 16 vCPUs (AMD EPYC, Intel Xeon).", "HSE06 band edges of a bulk crystal in our DFT code, 2 runs (2 to 16 atoms): 6 to 9 s each on 16 vCPUs (Intel Xeon).", "r²SCAN+rVV10 relaxation of a slab in our DFT code, 3 runs (68 to 164 atoms): 36 to 483 s each on 16 vCPUs (AMD EPYC).", "r²SCAN+rVV10 single point of a slab in our DFT code, 3 runs (68 to 164 atoms): 41 to 253 s each on 16 vCPUs (AMD EPYC).", "r²SCAN+rVV10 single point of a slab, from further starts of its spins, in our DFT code, 2 runs (68 atoms): 50 to 60 s each on 16 vCPUs (AMD EPYC).", "r²SCAN+rVV10 single point of a slab, from further starts of its spins, in our DFT code (164 atoms): 530 s on 60 vCPUs (Intel Xeon).", "HSE06 band edges of YF₃, at listed points and over the zone, in our DFT code (16 atoms): 12 s on 16 vCPUs (AMD EPYC).", "HSE06 band edges of Si, at listed points and over the zone, in our DFT code (2 atoms): 7 s on 16 vCPUs (AMD EPYC)."]}